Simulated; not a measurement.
{"series": "The slip by 1/2[1 -1 1] on (1 1 0) in B2 CoAl, by normal strain", "what_changes": "the normal strain", "about": "These values are gathered from the members' own records, and the series may have further members that aren't given here. A pair of members is compared in the methods that have both. The methods disagree on it if two put it in opposite orders, each by more than any stated margin, and it's otherwise too close to tell if one is within that margin. Signs are counted likewise. A percentage is null where the mean size is within the margin. Agreement between methods doesn't show that they're right.", "quantities": [{"quantity": "the highest energy on the straight path, in mJ/m²", "methods_and_checks": [{"for": ["−3% of normal strain", "+3% of normal strain"], "about": "r²SCAN relaxed a member in the DFT code, with plane waves and PAW, and any other functional is a single point on that structure, scaled to its own volume but for HSE06 and TASK. The strain lies along the normal, with the plane's lattice held. Every functional's energy is at r²SCAN's constant normal stress, and counts the work done against that, which is most of the strain's effect, so their agreement on it says little. The energy of slip hasn't been checked against measurements. The effect of strain or of carriers hasn't been checked against measurements."}, {"for": ["none"], "about": "r²SCAN relaxed a member in the DFT code, with plane waves and PAW, and any other functional is a single point on that structure, scaled to its own volume but for HSE06 and TASK. The energy of slip hasn't been checked against measurements."}], "members": [{"member": "−3% of normal strain", "r2SCAN": 1922.0, "PBEsol": 1711.0, "RPBE": 1564.0, "LDA": 1777.0}, {"member": "none", "r2SCAN": 1637.0, "PBEsol": 1424.0, "RPBE": 1276.0, "LDA": 1486.0}, {"member": "+3% of normal strain", "r2SCAN": 1378.0, "PBEsol": 1167.0, "RPBE": 1014.0, "LDA": 1226.0}], "agreement": {"margin": 5.0, "all methods": {"on_each_member's_sign": {"agree": 3, "disagree": 0}, "on_each_pair's_order": {"agree": 3, "disagree": 0}}, "PBEsol against r2SCAN": {"on_each_member's_sign": {"agree": 3, "disagree": 0}, "on_each_pair's_order": {"agree": 3, "disagree": 0}, "mean_difference": -212.0, "mean_absolute_difference_as_percent_of_the_mean_size": 12.9, "mean_absolute_difference_in_changes_between_members_as_percent_of_their_mean_size": 0.4}, "RPBE against r2SCAN": {"on_each_member's_sign": {"agree": 3, "disagree": 0}, "on_each_pair's_order": {"agree": 3, "disagree": 0}, "mean_difference": -361.0, "mean_absolute_difference_as_percent_of_the_mean_size": 21.9, "mean_absolute_difference_in_changes_between_members_as_percent_of_their_mean_size": 1.1}, "LDA against r2SCAN": {"on_each_member's_sign": {"agree": 3, "disagree": 0}, "on_each_pair's_order": {"agree": 3, "disagree": 0}, "mean_difference": -149.0, "mean_absolute_difference_as_percent_of_the_mean_size": 9.1, "mean_absolute_difference_in_changes_between_members_as_percent_of_their_mean_size": 1.3}}}, {"quantity": "the highest energy on the path that relaxes sideways, in mJ/m²", "methods_and_checks": [{"for": ["−3% of normal strain", "+3% of normal strain"], "about": "r²SCAN relaxed a member in the DFT code, with plane waves and PAW, and any other functional is a single point on that structure, scaled to its own volume but for HSE06 and TASK. The strain lies along the normal, with the plane's lattice held. Every functional's energy is at r²SCAN's constant normal stress, and counts the work done against that, which is most of the strain's effect, so their agreement on it says little. The energy of slip hasn't been checked against measurements. The effect of strain or of carriers hasn't been checked against measurements."}, {"for": ["none"], "about": "r²SCAN relaxed a member in the DFT code, with plane waves and PAW, and any other functional is a single point on that structure, scaled to its own volume but for HSE06 and TASK. The energy of slip hasn't been checked against measurements."}], "members": [{"member": "−3% of normal strain", "r2SCAN": 1757.0, "PBEsol": 1541.0, "RPBE": 1404.0, "LDA": 1587.0}, {"member": "none", "r2SCAN": 1493.0, "PBEsol": 1276.0, "RPBE": 1139.0, "LDA": 1321.0}, {"member": "+3% of normal strain", "r2SCAN": 1257.0, "PBEsol": 1046.0, "RPBE": 904.0, "LDA": 1089.0}], "agreement": {"margin": 5.0, "all methods": {"on_each_member's_sign": {"agree": 3, "disagree": 0}, "on_each_pair's_order": {"agree": 3, "disagree": 0}}, "PBEsol against r2SCAN": {"on_each_member's_sign": {"agree": 3, "disagree": 0}, "on_each_pair's_order": {"agree": 3, "disagree": 0}, "mean_difference": -215.0, "mean_absolute_difference_as_percent_of_the_mean_size": 14.3, "mean_absolute_difference_in_changes_between_members_as_percent_of_their_mean_size": 1.2}, "RPBE against r2SCAN": {"on_each_member's_sign": {"agree": 3, "disagree": 0}, "on_each_pair's_order": {"agree": 3, "disagree": 0}, "mean_difference": -353.0, "mean_absolute_difference_as_percent_of_the_mean_size": 23.5, "mean_absolute_difference_in_changes_between_members_as_percent_of_their_mean_size": 0.2}, "LDA against r2SCAN": {"on_each_member's_sign": {"agree": 3, "disagree": 0}, "on_each_pair's_order": {"agree": 3, "disagree": 0}, "mean_difference": -170.0, "mean_absolute_difference_as_percent_of_the_mean_size": 11.3, "mean_absolute_difference_in_changes_between_members_as_percent_of_their_mean_size": 0.8}}}]}